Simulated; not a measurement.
{"what": "One Ar atom of 25 eV hits a rearranged form of amorphous Si₃N₄ with F and NH, along the normal, as an ion from a plasma would", "aimed_at": "point 2 of an evenly scattered sequence", "series": "Other records change one of the energy, the projectile, the angle, the aim and the surface.", "method": "Born–Oppenheimer dynamics on r²SCAN forces from plane-wave PAW DFT in VASP, at a cutoff of 400 eV, with the PAW files Si_GW, N_GW_new, H_GW, F_GW_new and Ar_GW, the Γ point, Gaussian smearing of 0.08 eV and no dipole correction. Our script moved the atoms by velocity Verlet, with a varying time step. The slab was relaxed in r²SCAN, to forces of 0.02 eV/Å, and starts at rest, with no thermal or zero-point motion. The Ar arrives as a neutral atom with 25 eV far from the surface, and stands for an ion that has been neutralised on its way in. The atoms at the slab's back are on weak springs, with friction and a mass of at least 16 daltons, so that they take up the shock as a deep solid would. Atoms over 6.1 Å to the side of the first contact have a weaker friction, which takes up what would have spread sideways, unless the projectile has touched them or they're off their sites. Spin-polarised states are tried as atoms come loose. They're also tried every 70 steps while a bond is broken. If a trial's state is lower, and the atom or group that gains the moment is loose, that gets the difference back as motion, having been pulled back by too high a state. Otherwise the difference is lost. Whatever comes clear of the slab is taken out of the cell, and its energy is corrected for the rest of its way by calculating it and the slab apart. The run ends 60 fs after the last atom had 1 eV or was on its way out, or at a limit of time or steps. It goes on for up to 510 fs after the hardest collision while a halogen, or a projectile heavier than He, is driven in and most of the energy is potential, since it may then rebound. If a bond has changed, an atom other than H is over 2 Å from its place, or the slab has gained or lost an atom, it's then relaxed with its back held, which is a sudden quench.", "surface": "The slab was cut from a glass that learned NEP potentials quenched from the melt, and that r²SCAN+rVV10 relaxed to zero stress. Its lower part is held, and the cut bonds there are capped with H. The learned PET-MAD-S 1.6 annealed both the glass and the slab's top, and r²SCAN+rVV10 then chose among several forms. This is one patch of 1.2 nm² of one glass, whose sites differ from each other and from other patches'. Its top has tetrahedra that share an edge, which may be unusually reactive. All that, and any count in its name, describes the surface as it was first made. A further search with nothing added, on learned potentials and then in DFT, found a rearranged form, which is the start here. Its energy against the first, in eV a cell, is -0.44 in r²SCAN+rVV10, -0.82 in RPBE and -0.46 in rev-vdW-DF2. Back bonds broken: 2 Si–N. New ones: 2 Si–N. Pairs of tetrahedra that share an edge, which may be unusually reactive: 6, against 5 at first. A real surface needn't have this form. For this impact it was repeated sideways, to 2 times the area. The cell is Si₆₂N₈₂F₁₀H₃₆, over 233 Å², and 8.8 Å thick. Here only 54 atoms count as its back, and the rest are free.", "known_errors": "This is one trajectory, and no yield or mean. The first collision changes smoothly with the aim and the energy, but what leaves and what damage stays can change wholly with a shift of a few tenths of an Å, as a real surface's vibrations would bring. The surface is undamaged, where one under a plasma is soon disordered. The electrons stay in their ground state, so an ion's neutralisation energy and any heating of the electrons are left out. Along the part of its path that lies no more than 1 Å outside the slab, Lindhard and Scharff's formula puts the projectile's loss to them at 1.9 eV (8% of its energy), which is only a rough guide for so slow an atom, and ignores the slab's gap, which should lessen it. The usual cells' sizes and frictions were tested with the learned potential NEP89 and a ZBL repulsion, on 780 impacts of Ar at 25 to 75 eV on 13 surfaces, against cells of about 800 to 1,500 atoms, which for the amorphous ones were wider but no deeper. The projectile's fate was the same in 97%, and the energy that it kept differed by a mean 0.4% of the impact's. Where either cell lost an atom off its top, both lost as many in about 70%. The counts of broken bonds differed by 28% of their mean. This sort of impact hasn't been checked against measurements.", "doubts": ["Some of these results are doubtful; see the notes after them."], "depths": "Depths count down from the host's top, which is the highest atom of its own elements in the slab at rest, outside any loose molecule, and are negative above that. Bonds are judged by distance.", "first_atoms_near_the_line_of_flight_in_r²SCAN": [{"atom": "H", "depth_Å": 0.99, "off_the_line_by_Å": 0.33, "bonded_to": "1 N", "its_shortest_bond_Å": 1.02, "Bader_charge_e": 0.54}, {"atom": "N", "depth_Å": 1.76, "off_the_line_by_Å": 0.78, "bonded_to": "2 Si and 1 H", "its_shortest_bond_Å": 1.02, "Bader_charge_e": -2.06}, {"atom": "Si", "depth_Å": 2.75, "off_the_line_by_Å": 1.85, "bonded_to": "4 N", "its_shortest_bond_Å": 1.69, "Bader_charge_e": 3.09}, {"atom": "N", "depth_Å": 4.27, "off_the_line_by_Å": 1.02, "bonded_to": "3 Si", "its_shortest_bond_Å": 1.74, "Bader_charge_e": -2.29}], "outcome_in_r²SCAN": "The Ar is reflected, and keeps 1.61 eV (6.4% of its energy). Nothing else leaves within 333 fs. No bond is left broken or new.", "the_trajectory_in_r²SCAN": {"fs": 333, "steps": 400, "the_projectile's_greatest_depth_Å": 2.57, "its_closest_approaches_Å": {"F": 2.2, "H": 1.45, "N": 1.88, "Si": 2.42}, "what_came_clear": [{"what": "Ar", "through": "the top", "clear_after_fs": 281, "kinetic_energy_far_away_eV": 1.61, "degrees_from_the_normal": 4, "turned_by_degrees": 176, "cost_of_the_rest_of_its_way_when_taken_out_eV": 0.02}], "greatest_kinetic_energy_of_one_of_the_slab's_atoms_eV": {"Si": {"in_the_trajectory": 1.9, "from_a_head-on_collision_of_two_free_atoms": 24.24}, "N": {"in_the_trajectory": 5.47, "from_a_head-on_collision_of_two_free_atoms": 19.22}, "F": {"in_the_trajectory": 1.63, "from_a_head-on_collision_of_two_free_atoms": 21.84}, "H": {"in_the_trajectory": 3.04, "from_a_head-on_collision_of_two_free_atoms": 2.4}}, "where_the_energy_is_at_the_end_eV": {"the_motion_of_all_that_left": 1.61, "the_motion_of_all_that_stayed": 6.83, "potential_energy": 6.01, "taken_up_by_friction": 11.84, "lost_by_the_total's_error": -1.28}, "some_steps": {"columns": ["fs", "the projectile's depth, Å", "its kinetic energy, eV", "its nearest atom, Å", "the slab's kinetic energy, eV", "the potential energy, eV"], "rows": [[1.2, -1.97, 25.04, "H 2.97", 0.0, -0.03], [7.1, -1.32, 24.96, "H 2.33", 0.0, 0.07], [13.0, -0.67, 23.89, "H 1.73", 0.03, 1.1], [19.1, -0.05, 18.77, "H 1.45", 1.28, 4.98], [23.4, 0.33, 13.32, "H 1.75", 3.66, 8.05], [26.9, 0.59, 9.79, "N 1.89", 6.09, 9.16], [37.5, 1.17, 5.83, "N 2.33", 8.11, 11.12], [49.7, 1.71, 5.1, "F 2.66", 10.99, 8.96], [82.0, 2.55, 1.51, "H 2.34", 7.87, 15.14], [161.3, 1.34, 1.4, "H 2.21", 9.21, 11.17], [227.8, -0.43, 1.63, "F 2.73", 8.93, 8.49], [271.7, -1.66, 1.64, "F 3.60", 8.08, 7.25], [311.9, null, null, null, 7.0, 6.73]]}}, "the_hardest_collision": {"about": "The step with the greatest force on the projectile, before anything had left. Its potential energy counts from the slab at rest and the projectile far away, and is a single point in each method on r²SCAN's structures.", "fs": 23.4, "depth_Å": 0.33, "nearest_atom": "H", "distance_Å": 1.75, "r²SCAN_force_eV_per_Å": 16.0, "the_projectile's_kinetic_energy_eV": 13.32, "potential_energy_eV": {"r²SCAN": 8.04, "r²SCAN+rVV10": 7.87, "PBEsol": 7.47, "RPBE": 8.52}, "the_methods'_spread": "1.05 eV, which is 4% of the impact's energy"}, "starting_structure": {"about": "36 atoms at and beneath the first contact, relaxed in r²SCAN. All places are in Cartesian Å, with x and y from the aim, and z from the host's top. The line of flight crosses x = y = 0 at z = 2.67.", "cell": [[-10.136, 10.854, 0.0], [-11.321, -10.854, 0.0], [0.0, 0.0, 22.8]], "r²SCAN_gap_on_these_k-points_eV": 4.48, "atoms": ["F 3.79 -0.20 -0.33", "F -1.53 2.03 -0.37", "H -0.52 -4.44 -0.58", "F 0.49 -2.08 -0.72", "H 0.39 4.25 -0.75", "H 0.33 0.04 -0.99", "N 0.72 3.31 -0.98", "Si 2.35 3.21 -1.37", "Si -0.42 2.19 -1.52", "H -3.03 -1.16 -1.72", "N 0.34 0.70 -1.76", "Si 3.92 -0.87 -1.78", "N 2.22 -3.81 -1.82", "Si 1.26 -2.41 -2.09", "N 2.83 1.84 -2.31", "N 2.30 -1.04 -2.41", "Si -3.51 2.92 -2.41", "N -3.60 -1.38 -2.53", "Si 1.75 0.59 -2.75", "N 4.83 0.25 -2.77", "N -3.21 1.23 -2.86", "Si -0.53 -4.64 -2.95", "Si 4.44 1.97 -2.96", "N -1.12 2.58 -3.03", "N -0.08 -2.95 -3.13", "Si -4.29 -0.01 -3.28", "Si -1.80 1.15 -3.90", "Si -1.59 3.94 -4.04", "N -0.96 -0.34 -4.27", "N 1.53 0.92 -4.40", "Si -0.69 -2.04 -4.49", "Si 0.44 -0.03 -5.31", "N -1.90 -2.91 -5.34", "N 0.82 -1.73 -5.38", "N -2.13 1.55 -5.58", "Si 1.95 1.78 -5.86"]}, "notes_on_the_results": {"doubts": ["The total energy rose by up to 1.31 eV (5% of the impact's energy).", "The run reached its limit of steps at 333 fs, so more might yet have happened."]}, "run_times": ["r²SCAN relaxation in VASP, 2 runs (190 atoms): 3,212 to 3,741 s each on 32 vCPUs (AMD EPYC, Intel Xeon).", "single points of a free atom or molecule in VASP, in several spin states (r²SCAN) (1 atoms): 32 s on 16 vCPUs (AMD EPYC).", "a leg of a r²SCAN trajectory in VASP, 4 runs (191 atoms): 2,003 to 7,311 s each on 32 vCPUs (Intel Xeon).", "single points in VASP (r²SCAN, r²SCAN+rVV10, PBEsol, RPBE), 2 runs (190 to 191 atoms): 456 to 637 s each on 32 vCPUs (AMD EPYC, Intel Xeon).", "single points of a free atom or molecule in VASP, in several spin states (r²SCAN, r²SCAN+rVV10, PBEsol, RPBE) (1 atoms): 54 s on 16 vCPUs (AMD EPYC).", "r²SCAN single point in VASP, with Bader's charges by critic2 (190 atoms): 361 s on 32 vCPUs (AMD EPYC)."]}